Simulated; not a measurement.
{"formula": "CuPS4", "space_group": "C2/c", "property": "orbital make-up of the electronic states", "method": {"name": "r²SCAN+rVV10, with Löwdin's projections of the states", "program": "our DFT code", "known_error": "In our tests on 61 crystals, our DFT code and VASP agreed within 0.05 eV on a centre and 1 point on a share nine times in ten, but another choice of orbitals often changes a share by 10 to 60% of itself, and typically moves a centre by 0.1 eV, or by 0.3 for an early metal's d and 0.7 for a metal's p."}, "notes": ["Our DFT code projects the states on free atoms' orbitals, made orthogonal by Löwdin's method, and our own script averages over energy, so counts and shares are approximate.", "A shell's centre is the mean energy of the middle 80% of its filled states, over all its element's atoms, and its marks are the means around their 10% and 90% points. Its count includes its share of the bonds, so a formally empty shell has one too.", "Energies are from the valence-band top, and states are counted down to −12 eV, or −17 for P 3p and S 3p. A shell may have gaps between its marks, so its centre is a mean and needn't be a level. Weight in a distant band can pull a mark far out, and the centre too.", "The shares of the highest filled and the lowest empty state are means over any states that are degenerate with them. Those within 0.3 eV can differ, since a flatter band nearby can outweigh that state.", "The rest of the states lies in shells that aren't named, such as most elements' outer s, or in no orbital, as between the atoms. Most metals' empty p shells aren't projected on, so their neighbours' counts and shares take in part of that weight.", "The remaining notes are on the crystal's structure and ground state.", "r²SCAN+rVV10 puts Cu's and Ag's filled d levels too high, so such a compound's gap is typically 0.6 to 1.1 eV too narrow, and can close."], "caution": "The crystal's structure or ground state is in some doubt; see the notes after the results.", "values": {"filled_shells": {"Cu 3d": {"electrons_per_atom": 9.4, "centre_eV": -3.06, "lower_mark_eV": -4.7, "upper_mark_eV": -1.8}, "P 3p": {"electrons_per_atom": 2.8, "centre_eV": null, "lower_mark_eV": null, "upper_mark_eV": -3.4}, "S 3p": {"electrons_per_atom": 4.5, "centre_eV": -2.56, "lower_mark_eV": -6.0, "upper_mark_eV": -0.4}}, "shares_within_0.3_eV_of_the_valence_band_top_percent": {"S 3p": 93, "Cu 3d": 6, "the rest": 1}, "shares_within_0.3_eV_of_the_conduction_band_bottom_percent": {"S 3p": 73, "Cu 3d": 22, "P 3p": 1, "the rest": 5}, "shares_of_the_highest_filled_state_percent": {"S 3p": 90, "Cu 3d": 9, "the rest": 1}, "shares_of_the_lowest_empty_state_percent": {"S 3p": 73, "Cu 3d": 23, "P 3p": 1, "the rest": 4}}, "structure": {"cell": {"a": 12.118, "b": 8.934, "c": 5.572, "beta": 106.93}, "sites": [["Cu", "4c", 0.25, 0.25, 0], ["P", "4e", 0, 0.7483, 0.25], ["S", "8f", 0.0986, 0.3687, 0.0508], ["S", "8f", 0.1305, 0.1342, 0.6752]], "relaxed_in": "r²SCAN+rVV10", "starting_structure": "a guess, made by putting other elements into another crystal's structure, and relaxing or resizing it with learned potentials"}, "ground_state": {"method": "r²SCAN+rVV10", "program": "our DFT code", "energy_above_hull_meV_per_atom": 51, "magnetic_order": "none"}, "notes_on_the_results": {"notes": ["Part of P 3p lies far down, among the s bands, which pull its lower mark down to −13.5 eV, and can pull its centre too, which comes out at −7.76 eV, so neither is given as a value.", "The remaining notes are on the crystal's structure and ground state.", "The crystal's relaxation began in space group P-1 with 12 atoms in the primitive cell, and ended within 0.03 Å of the higher symmetry of space group C2/c.", "Learned potentials relaxed some other structures of this formula and put them higher, and DFT didn't calculate them, so one may still be lower."]}, "run_times": {"this_property": ["Our DFT code, r²SCAN+rVV10 single point with density of states (12 atoms, 96 k-points, 704-point k-mesh for the density of states): 42 s on 16 vCPUs (AMD EPYC)."]}}